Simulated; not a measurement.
{"series": "Adsorption of BCl3 on amorphous HfO₂", "what_changes": "how the surface is ended", "about": "These values are gathered from the members' own records, and the series may have further members that aren't given here. A pair of members is compared in the methods that have both. The methods disagree on it if two put it in opposite orders, each by more than any stated margin, and it's otherwise too close to tell if one is within that margin. Signs are counted likewise. A percentage is null where the mean size is within the margin. Agreement between methods doesn't show that they're right.", "quantities": [{"quantity": "adsorption energy, in eV", "methods_and_checks": ["Plane-wave PAW DFT, with one adsorbate in a periodic slab's cell. A learned potential proposed the poses, r²SCAN+rVV10 relaxed the best, and the other functionals took its lowest structure, which they relaxed again on metals and left as it was elsewhere, so another form may be lower in them. Each value is for the lowest structure found in which the adsorbate stays whole, counted from the clean slab and the free adsorbate, and is negative for binding. A member that reacted in every start, or in effect in its lowest structure, is missing. Reactions weren't searched for and no barrier was calculated, so a member with no remark on a lower product may be only metastable too. Members can also differ in their cell, as each one's coverage shows, and unlike surfaces in their slab's thickness and in how fully they're ended."], "members": [{"member": "bare amorphous HfO₂", "note": "0.8 per nm²; B bonded to the surface's O at 1.42 Å; the search also met a lower product of a reaction, at -3.41 eV in r²SCAN+rVV10; its class is unchecked against measurements", "r²SCAN+rVV10": -2.3, "rev-vdW-DF2": -1.97, "RPBE-D3": -1.64, "HSE06-D3": -2.4, "ωB97M-V": -2.39}, {"member": "amorphous HfO₂ with 6.7 F per nm²", "note": "0.8 per nm²; Cl bonded to the surface's Hf at 2.62 Å, reaching below the outermost atoms; counted from a metastable form of the clean slab; its class is unchecked against measurements", "r²SCAN+rVV10": -1.52, "rev-vdW-DF2": -1.2, "RPBE-D3": -0.97, "HSE06-D3": -1.65, "ωB97M-V": -1.62}, {"member": "amorphous HfO₂ with 6.7 OH per nm²", "note": "0.8 per nm²; B bonded to the surface's O at 1.40 Å, hydrogen-bonded, with 1 O–H bond of the slab opened, reaching below the outermost atoms; its class is unchecked against measurements", "r²SCAN+rVV10": -2.25, "rev-vdW-DF2": -1.99, "RPBE-D3": -1.75, "HSE06-D3": -2.41, "ωB97M-V": -2.25}], "agreement": {"margin": 0.05, "all methods": {"on_each_member's_sign": {"agree": 3, "disagree": 0}, "on_each_pair's_order": {"agree": 2, "disagree": 1}}, "rev-vdW-DF2 against r²SCAN+rVV10": {"on_each_member's_sign": {"agree": 3, "disagree": 0}, "on_each_pair's_order": {"agree": 2, "disagree": 0, "too_close_to_tell": 1}, "mean_difference": 0.303, "mean_absolute_difference_as_percent_of_the_mean_size": 15.0, "mean_absolute_difference_in_changes_between_members_as_percent_of_their_mean_size": 9.0}, "RPBE-D3 against r²SCAN+rVV10": {"on_each_member's_sign": {"agree": 3, "disagree": 0}, "on_each_pair's_order": {"agree": 2, "disagree": 0, "too_close_to_tell": 1}, "mean_difference": 0.57, "mean_absolute_difference_as_percent_of_the_mean_size": 28.2, "mean_absolute_difference_in_changes_between_members_as_percent_of_their_mean_size": 20.5}, "HSE06-D3 against r²SCAN+rVV10": {"on_each_member's_sign": {"agree": 3, "disagree": 0}, "on_each_pair's_order": {"agree": 2, "disagree": 0, "too_close_to_tell": 1}, "mean_difference": -0.13, "mean_absolute_difference_as_percent_of_the_mean_size": 6.4, "mean_absolute_difference_in_changes_between_members_as_percent_of_their_mean_size": 7.7}, "ωB97M-V against r²SCAN+rVV10": {"on_each_member's_sign": {"agree": 3, "disagree": 0}, "on_each_pair's_order": {"agree": 2, "disagree": 0, "too_close_to_tell": 1}, "mean_difference": -0.0633, "mean_absolute_difference_as_percent_of_the_mean_size": 3.1, "mean_absolute_difference_in_changes_between_members_as_percent_of_their_mean_size": 12.8}}}]}